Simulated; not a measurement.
{"formula": "La15GdO24", "space_group": "C2", "property": "effective masses", "method": {"name": "r²SCAN without spin–orbit coupling or phonons, as the bare bands' conductivity masses, averaged over each edge's carriers at 300 K", "program": "The DFT code and BoltzTraP2 26.3.1", "known_error": "We have no test on magnets or on bands as narrow as its holes', whose masses depend strongly on the functional, and whose real carriers often hop as small polarons."}, "notes": ["A carrier's mass is the harmonic mean over directions.", "The distance to the next band is the least at one k-point, among the states within 0.1 eV of the edge.", "A density-of-states mass is that of one band with both spins which would hold as many carriers.", "Spin–orbit coupling on its heavy atoms can change the masses markedly.", "The moments are held in their order, which a real crystal may have lost at 300 K. Another order, even of nearly the same energy, can halve or double a heavy mass.", "Coordinates of k are in the reciprocal axes of the conventional cell.", "The remaining notes are on the crystal's structure and ground state.", "The gap in r²SCAN is typically 20 to 30% too narrow, by our tests.", "r²SCAN can choose the wrong magnetic order, or give one to a crystal that really has none."], "caution": "The crystal's structure or ground state is in some doubt; see the notes after the results.", "values": {"electron_mass_mₑ": 0.73, "electron_masses_by_direction_mₑ": {"at 9° from a": 0.75, "across that direction": 0.73}, "electron_density_of_states_mass_mₑ": 0.66, "effective_density_of_conduction_states_at_300_K_per_cm3": 1.3e+19, "conduction_bottom_at": "Γ", "distance_to_the_next_conduction_band_of_its_spin_eV": 0.33, "distance_to_the_conduction_bottom_of_the_other_spin_eV": 0.01, "hole_mass_mₑ": 6.7, "hole_masses_by_direction_mₑ": {"normal to the ab plane": 6.0, "along b": 6.5, "along a": 8.2}, "hole_density_of_states_mass_mₑ": 4.2, "effective_density_of_valence_states_at_300_K_per_cm3": 2.2e+20, "valence_top_at": "zone-boundary point k = (1, 0, 0)", "distance_to_the_next_valence_band_of_its_spin_eV": 0.01, "distance_to_the_valence_top_of_the_other_spin_eV": 0.01}, "structure": {"cell": {"a": 16.01, "b": 11.339, "c": 11.338, "beta": 134.86}, "sites": [["La", "2a", 0, 0.0005, 0], ["La", "2a", 0, 0.5, 0], ["La", "2b", 0, 0.5573, 0.5], ["La", "4c", 0.0006, 0.2776, 0.7494], ["La", "4c", 0.0019, 0.7813, 0.7497], ["La", "4c", 0.2198, 0.0301, 0.4716], ["La", "4c", 0.2222, 0.5286, 0.973], ["La", "4c", 0.2493, 0.2775, 0.7768], ["La", "4c", 0.2484, 0.7808, 0.7193], ["Gd", "2b", 0, 0.0606, 0.5], ["O", "4c", 0.0974, 0.9126, 0.4916], ["O", "4c", 0.1025, 0.1506, 0.2134], ["O", "4c", 0.1024, 0.4068, 0.7128], ["O", "4c", 0.1022, 0.6507, 0.9911], ["O", "4c", 0.1256, 0.1346, 0.769], ["O", "4c", 0.129, 0.4184, 0.2776], ["O", "4c", 0.1282, 0.6415, 0.4794], ["O", "4c", 0.1289, 0.9182, 0.9823], ["O", "4c", 0.1348, 0.1758, 0.5162], ["O", "4c", 0.1394, 0.3799, 0.0175], ["O", "4c", 0.1405, 0.6762, 0.7617], ["O", "4c", 0.14, 0.8804, 0.2638]], "relaxed_in": "r²SCAN", "starting_structure": "a guess, made by putting other elements into another crystal's structure, and relaxing or resizing it with learned potentials"}, "ground_state": {"method": "r²SCAN", "program": "dft", "energy_above_hull_meV_per_atom": 5, "magnetic_order": "ferromagnetic", "kind_of_order_is_decided_in_this_method": false}, "notes_on_the_results": {"notes": ["The remaining notes are on the crystal's structure and ground state.", "The magnetic order is undecided, since the lowest states are too close to rank with confidence. The spins lie 9.8 Å or more apart and hardly couple, so they would be paramagnetic at all but the lowest temperatures."]}, "run_times": {"this_property": ["r²SCAN single point with band energies, 7 runs (40 atoms, 4×4×4 k-mesh, spin-polarised): from 2.2 min (bands at 23 k-points) to 8.0 min (bands at 170 k-points) on 16 vCPUs (AMD EPYC), summing to 42 min.", "BoltzTraP2, band interpolation and Boltzmann transport (40 atoms, 48 bands, 334 irreducible k-points): 9 s on 4 vCPUs (AMD EPYC).", "Together these used 11 vCPU-hours."]}}